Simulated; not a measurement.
{"title": "Electromigration barriers: the Ir adatom on IrSi(101)", "crystal": {"formula": "IrSi", "structure": "MnP type", "space group": "Pnma (62)"}, "face": "A bare cut whose top atoms have shifted to the lowest form that was found within its own cell, 0.18 J/m² under the relaxed ideal cut in r²SCAN. The learned potentials PET-MAD and PET-OMat proposed such forms, and DFT relaxed their lowest few. Such a form can have a whole layer shifted, or two atoms exchanged. There was no search for a wider reconstruction or for segregation. It has Ir and Si outermost. The face was chosen before that search, among relaxed ideal cuts. Of this plane's 6 cuts this was the lowest in r²SCAN, at the exact composition. Those cuts are all between whole layers. A face with only part of its top layer wasn't among them, and can be lower.", "method": "Plane-wave PAW DFT, in a periodic supercell at 0 K, from structures that a learned potential proposed.", "no_result": "The clean face's cell of 80 atoms has an unstable vibration in r²SCAN, of 0.5i THz, so at 0 K it would distort, and its defects' energies aren't given. That is with 0.25 eV of smearing and k-points up to 0.26 Å⁻¹ apart. A slight instability can be an error of those or of the functional, and warmth can steady a real one.", "run_times": ["r²SCAN relaxation of the crystal, and its stresses in each functional, in the DFT code (8 atoms): 102 s on 16 vCPUs (AMD EPYC).", "r²SCAN relaxation of the clean face in the DFT code (20 atoms): 53 s on 16 vCPUs (Intel Xeon).", "r²SCAN relaxation (80 atoms): 73 s on 16 vCPUs (Intel Xeon).", "r²SCAN single point, with a search for lower electronic states, in the DFT code (80 atoms): 1,413 s on 16 vCPUs (Intel Xeon 6975P-C).", "PBEsol single point, with a search for lower electronic states, in the DFT code (80 atoms): 14 s on one H100.", "RPBE single point, with a search for lower electronic states, in the DFT code (80 atoms): 16 s on one H100.", "r²SCAN vibrations in the DFT code (80 atoms): 100 s on one H100."]}